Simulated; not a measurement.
{"material": "Pmn2₁ Cu₂MgSiS₄(010) on Fm-3m LaAs(100)", "family": "junctions of semiconductors and insulators", "design": {"substrate": "LaAs", "film": "Cu2MgSiS4", "fit": 1}, "method": "Our DFT code. r²SCAN+rVV10 with PAW at 480 eV and a dipole correction, on two stoichiometric slabs that meet at one interface, in vacuum. A metal's slab is about 12 Å thick, and another's about 18 to 22 Å, or less in the densest crystals. The learned potential PET-MAD, with D3, thins the strained film, relaxes each slab's far face, and searches the placings of a few stored endings. It moves a magnetic metal, and some other magnets, only as a whole, and those thin as a usual metal does. For up to three pairs of endings, DFT then relaxes up to 6 Å on each side of the interface, with the rest of the film rigid, and the same atoms of each slab alone. The values are those of the pair with the highest work of separation less the cost of its two cuts, which is the potential's less what the bare slabs gain in DFT. Band edges are the unstrained bulk crystals' in HSE06, plus spin–orbit shifts from r²SCAN in VASP where an element is as heavy as Cu (in a magnet, only with Se, Br, Te or I). They are lined up by the atoms' potentials in each slab's middle, and followed to the interface along any field there. Where a metal's carriers enter r²SCAN's own bands, they are read just behind the relaxed atoms. The crystals were relaxed once beforehand in VASP's r²SCAN+rVV10, and PET-MAD ranked their faces.", "check_against_measurements": {"summary": "The valence offsets were compared with published measurements on 103 pairs, whatever face was measured, and the conduction offsets on 40, many of them derived from measured gaps. They were 0.91 and 0.93 eV off (root mean square). Half of the valence offsets were within 0.38 eV, but 19 missed by over 1 eV, and the worst by 3.9 eV. Sorted afterwards, those with a face that is said to be made neutral by a partly filled plane, or with a warning of a field, did no better than predicting no change, and those with a gap of over 6 eV were about 1.2 eV off. The work and the dipole are unchecked. About a fifth of the library was added after this comparison: most of its magnets, ordered alloys and semimetals, every crystal of over 24 atoms, and those with Pr, Nd or a noble gas.", "properties": {"valence offset": {"bar": "missed, with a mean error in a change of 0.92 eV, against a bar of 0.35 and 1.76 for predicting no change", "least_change_taken_as_resolved": "0.95 eV"}, "conduction offset": {"bar": "missed, with a mean error in a change of 0.70 eV, against a bar of 0.35 and 1.42 for predicting no change", "least_change_taken_as_resolved": "0.95 eV"}}}, "known_limit": "Our DFT code often warns that a k-mesh, which is shifted off Γ, lacks the crystal's symmetry. For 107 bulk crystals with that warning, the HSE06 gaps were within 0.1 eV of VASP's. Its effect on the slabs is untested.", "no_result": "LaAs has no gap in HSE06 with spin–orbit coupling.", "run_times": ["structure search with the learned potential PET-MAD and D3 (256 atoms): 409 s on 16 vCPUs (AMD EPYC).", "r²SCAN+rVV10 potentials and edges of a bulk crystal in our DFT code, 2 runs (2 to 16 atoms): 5 to 19 s each on 16 vCPUs (AMD EPYC, Intel Xeon).", "HSE06 band edges of a bulk crystal in our DFT code, 2 runs (2 to 16 atoms): 5 to 22 s each on 16 vCPUs (AMD EPYC, Intel Xeon)."]}